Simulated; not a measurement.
{"formula": "Ag3CuSe2", "space_group": "I4_132", "property": "effective masses", "method": {"name": "r²SCAN without spin–orbit coupling or phonons, as the bare bands' conductivity masses, averaged over each edge's carriers at 300 K", "program": "The DFT code and BoltzTraP2 26.3.1"}, "notes": ["The distance to the next band is the least at one k-point, among the states within 0.1 eV of the edge.", "Spin–orbit coupling splits a degenerate valence top, and in our tests on nine cubic crystals made the holes' density-of-states mass 1.8 times lighter.", "The remaining notes are on the crystal's structure and ground state.", "r²SCAN puts Cu's and Ag's filled d levels too high, so such a compound's gap is typically 0.6 to 1.1 eV too narrow, and can close."], "caution": "Some of these results are doubtful; see the notes after them.", "values": {"electron_mass_mₑ": 0.12, "electron_density_of_states_mass_mₑ": 0.11, "effective_density_of_conduction_states_at_300_K_per_cm3": 8.6e+17, "conduction_bottom_at": "Γ", "distance_to_the_next_conduction_band_eV": 0.7, "hole_mass_mₑ": 0.68, "hole_density_of_states_mass_mₑ": 1.1, "effective_density_of_valence_states_at_300_K_per_cm3": 2.7e+19, "valence_top_at": "Γ", "distance_to_the_next_valence_band_eV": 0.0}, "structure": {"cell": {"a": 9.941}, "sites": [["Ag", "24f", 0.3585, 0, 0.25], ["Cu", "8a", 0.125, 0.125, 0.125], ["Se", "16e", 0.2596, 0.2596, 0.2596]], "relaxed_in": "r²SCAN", "starting_structure": "a guess, made by putting other elements into another crystal's structure, and relaxing or resizing it with learned potentials"}, "ground_state": {"method": "r²SCAN", "program": "dft", "energy_above_hull_meV_per_atom": 5, "magnetic_order": "none"}, "notes_on_the_results": {"notes": ["Two bands meet at the valence top, to within 5 meV.", "The gap of these bands, 0.17 eV, is well under HSE06's with spin–orbit coupling, 0.56, so a light band's mass is probably too light."], "on_the_method": {"known_error": "These bands' gap is far from HSE06's, which our tests don't cover, and a light band's mass can then be off by a factor of two or more."}}, "run_times": {"this_property": ["r²SCAN single point with band energies (24 atoms, 4×4×4 k-mesh, bands at 10 k-points): 46 s on 4 vCPUs (AMD EPYC).", "r²SCAN single point with band energies, 5 runs (24 atoms, 4×4×4 k-mesh): from 32 s (bands at 53 k-points) to 2.9 min (bands at 320 k-points) on 16 vCPUs (AMD EPYC), summing to 7.9 min.", "BoltzTraP2, band interpolation and Boltzmann transport (24 atoms, 6 bands, 247 irreducible k-points): 5 s on 4 vCPUs (Intel Xeon).", "Together these used 2.2 vCPU-hours."]}}